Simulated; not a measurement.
{"formula": "Ca3La4O9", "space_group": "R3", "property": "effective masses", "method": {"name": "r²SCAN without spin–orbit coupling or phonons, as the bare bands' conductivity masses, averaged over each edge's carriers at 300 K", "program": "The DFT code and BoltzTraP2 26.3.1", "known_error": "We have no test on bands as narrow as its holes', whose masses depend strongly on the functional, and whose real carriers often hop as small polarons, while in our tests the electrons' masses of 12 semiconductors were 8% off HSE06's."}, "notes": ["A carrier's mass is the harmonic mean over directions.", "The distance to the next band is the least at one k-point, among the states within 0.1 eV of the edge.", "The remaining notes are on the crystal's structure and ground state.", "The gap in r²SCAN is typically 20 to 30% too narrow, by our tests."], "caution": "The crystal's structure or ground state is in some doubt; see the notes after the results.", "values": {"electron_mass_mₑ": 0.76, "electron_masses_by_direction_mₑ": {"in the ab plane": 0.74, "along c": 0.8}, "electron_density_of_states_mass_mₑ": 0.71, "effective_density_of_conduction_states_at_300_K_per_cm3": 1.5e+19, "conduction_bottom_at": "Γ", "distance_to_the_next_conduction_band_eV": 0.71, "hole_mass_mₑ": 3.8, "hole_masses_by_direction_mₑ": {"in the ab plane": 3.2, "along c": 6.1}, "hole_density_of_states_mass_mₑ": 4.5, "effective_density_of_valence_states_at_300_K_per_cm3": 2.4e+20, "valence_top_at": "Γ", "distance_to_the_next_valence_band_eV": 0.1}, "structure": {"cell": {"a": 6.029, "c": 26.612}, "sites": [["Ca", "3a", 0, 0, 0], ["Ca", "3a", 0, 0, 0.1808], ["Ca", "3a", 0, 0, 0.5635], ["La", "3a", 0, 0, 0.3064], ["La", "3a", 0, 0, 0.4365], ["La", "3a", 0, 0, 0.7376], ["La", "3a", 0, 0, 0.8722], ["O", "9b", 0.0229, 0.6668, 0.036], ["O", "9b", 0.0269, 0.3381, 0.9225], ["O", "9b", 0.0233, 0.6948, 0.4857]], "relaxed_in": "r²SCAN", "starting_structure": "a guess, made by putting other elements into a known structure and scaling its cell"}, "ground_state": {"method": "r²SCAN", "program": "dft", "energy_above_hull_meV_per_atom": 186, "magnetic_order": "none"}, "notes_on_the_results": {"notes": ["The remaining notes are on the crystal's structure and ground state.", "The crystal's relaxation moved far from the starting structure."]}, "run_times": {"this_property": ["r²SCAN single point with band energies (16 atoms, 32 k-points, bands at 35 k-points): 20 s on 4 vCPUs (AMD EPYC).", "r²SCAN single point with band energies, 4 runs (16 atoms, 32 k-points): from 15 s (bands at 107 k-points) to 42 s (bands at 320 k-points) on 16 vCPUs (AMD EPYC), summing to 1.8 min.", "BoltzTraP2, band interpolation and Boltzmann transport (16 atoms, 5 bands, 373 irreducible k-points): 5 s on 4 vCPUs (AMD EPYC).", "Together these used 31 vCPU-minutes."]}}